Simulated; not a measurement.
{"formula": "KMo2S4", "space_group": "P2", "property": "Bader charges", "method": {"name": "r²SCAN, with Bader's analysis of the density", "program": "our DFT code", "known_error": "In our tests on over 100 crystals, our DFT code's and VASP's mean charges of an element differed by 0.01 e in the median, and by about 0.3 e at most, in perchlorates, where our DFT code's match a calculation with all the electrons."}, "notes": ["Sites are numbered by element in the order of the structure's list, and are given only where an element's atoms differ by 0.05 e or more.", "A Bader charge is not an oxidation state: in a salt it's usually smaller, and in an alloy it also counts how the atoms share the space.", "Our own script averages the atoms' charges, and gives any maximum of the density on a bond between two like atoms of a non-metal or metalloid to those atoms."], "caution": "The crystal's structure or ground state is in some doubt; see the notes after the results.", "structure": {"cell": {"a": 6.612, "b": 5.763, "c": 15.919, "beta": 90.7}, "sites": [["K", "1a", 0, 0, 0], ["K", "1b", 0, 0.2085, 0.5], ["K", "1c", 0.5, 0.2619, 0], ["K", "1d", 0.5, 0.709, 0.5], ["Mo", "2e", 0.0162, 0.3457, 0.7493], ["Mo", "2e", 0.2465, 0.7375, 0.756], ["Mo", "2e", 0.2542, 0.7346, 0.2427], ["Mo", "2e", 0.4765, 0.3478, 0.7502], ["S", "2e", 0.0003, 0.6234, 0.8588], ["S", "2e", 0.0056, 0.9558, 0.3281], ["S", "2e", 0.2442, 0.4661, 0.6432], ["S", "2e", 0.2484, 0.1236, 0.8389], ["S", "2e", 0.2512, 0.133, 0.1687], ["S", "2e", 0.2573, 0.4471, 0.3488], ["S", "2e", 0.4926, 0.9618, 0.6725], ["S", "2e", 0.498, 0.6349, 0.8593]], "relaxed_in": "r²SCAN", "starting_structure": "a guess, made by putting other elements into another crystal's structure, and relaxing or resizing it with learned potentials"}, "values": {"mean_charges_e": {"K": 0.84, "Mo": 1.33, "S": -0.87}, "charges_of_unlike_sites_e": {"Mo1": 1.31, "Mo2": 1.3, "Mo3": 1.38, "Mo4": 1.31, "S1": -0.83, "S2": -0.89, "S3": -0.86, "S4": -0.9, "S5": -0.92, "S6": -0.87, "S7": -0.88, "S8": -0.83}, "mean_basin_volumes_Å3": {"K": 22.0, "Mo": 12.5, "S": 25.0}}, "ground_state": {"method": "r²SCAN", "program": "our DFT code", "energy_above_hull_meV_per_atom": 0, "magnetic_order": "none"}, "notes_on_the_results": {"notes": ["The basins leave out 3% of the cell, where the density is under 0.001 electrons per bohr³.", "The remaining notes are on the crystal's structure and ground state.", "The crystal's relaxation began in space group P1 with 28 atoms in the primitive cell, and ended within 0.03 Å of the higher symmetry of space group P2.", "In r²SCAN, a gap as narrow as this crystal's is often half the real one, or less."]}, "run_times": {"this_property": ["Our DFT code, r²SCAN single point with Bader charges (28 atoms, 72 k-points): 25 s on 16 vCPUs (AMD EPYC)."]}}